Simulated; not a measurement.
{"material": "Pbam Ca₂SnO₄(010) on C2/c Nb₂O₅(100)", "family": "junctions of semiconductors and insulators", "design": {"substrate": "Nb2O5", "film": "Ca2SnO4", "fit": 1}, "method": "One abrupt interface between two stoichiometric slabs in vacuum, at 0 K, with the film strained to the substrate. Indices are on the axes of each space group's standard setting. Each crystal was relaxed beforehand in r²SCAN+rVV10 in VASP. The learned potential PET-MAD ranked its faces and endings, and with D3 chose the arrangement, and but for magnetic metals and some other magnets set the film's thinning and inner displacements and each slab's far face, which DFT holds as they are. r²SCAN+rVV10 in our DFT code (PAW, 480 eV, dipole correction) relaxed up to 6 Å on each side of the interface, and the same atoms of each slab alone, for up to three pairs of endings. The values are those of the pair with the highest work of separation less the cost of its two cuts, which is the potential's less what the bare slabs gain in DFT. Band edges are those of the unstrained bulk crystals in HSE06, plus any spin–orbit shift from r²SCAN in VASP, lined up by the atoms' potentials in each slab's middle, and followed to the interface along any field there.", "check_against_measurements": {"summary": "The valence offsets were compared with published measurements on 103 pairs, whatever face was measured, and the conduction offsets on 40, many of them derived from measured gaps. They were 0.91 and 0.93 eV off (root mean square). Half of the valence offsets were within 0.38 eV, but 19 missed by over 1 eV, and the worst by 3.9 eV. Sorted afterwards, those with a face that is said to be made neutral by a partly filled plane, or with a warning of a field, did no better than predicting no change, and those with a gap of over 6 eV were about 1.2 eV off. The work and the dipole are unchecked. About a fifth of the library was added after this comparison: most of its magnets, ordered alloys and semimetals, every crystal of over 24 atoms, and those with Pr, Nd or a noble gas.", "properties": {"valence offset": {"bar": "missed, with a mean error in a change of 0.92 eV, against a bar of 0.35 and 1.76 for predicting no change", "least_change_taken_as_resolved": "0.95 eV"}, "conduction offset": {"bar": "missed, with a mean error in a change of 0.70 eV, against a bar of 0.35 and 1.42 for predicting no change", "least_change_taken_as_resolved": "0.95 eV"}}}, "known_limit": "Our DFT code often warns that a k-mesh, which is shifted off Γ, lacks the crystal's symmetry. For 107 bulk crystals with that warning, the HSE06 gaps were within 0.1 eV of VASP's. Its effect on the slabs is untested.", "warnings": ["Nothing tests how far the two crystals would react in time, or whether this interface could be grown. Other faces, endings or oxygen contents can give very different values."], "caution": "Some of these results are doubtful; see the notes after them.", "substrate": {"formula": "Nb2O5", "space_group": "C2/c", "lattice_lengths_A": [12.77, 4.868, 5.545], "face": "(100)", "cells_in_the_ending": 1, "outer_planes_before_relaxing": "O₂, Nb₂ at 0.8 Å, O₂ at 1.2 Å, O₂ at 2.5 Å", "on_the_relaxed_bare_face": "each element's outermost atom lies at a depth of 0.0 Å for O and 0.8 Å for Nb", "hse06_gap_eV": 4.11, "r2scan_rvv10_gap_without_spin_orbit_coupling_eV": 3.09, "spin_orbit_coupling_included": true, "bare_ionisation_energy_eV": 8.77, "bare_electron_affinity_eV": 4.66}, "film": {"formula": "Ca2SnO4", "space_group": "Pbam", "lattice_lengths_A": [5.748, 9.68, 3.268], "face": "(010)", "cells_in_the_ending": 1, "outer_planes_before_relaxing": "CaO, CaO at 1.3 Å, O at 2.6 Å", "on_the_relaxed_bare_face": "each element's outermost atom lies at a depth of 0.0 Å for O, 0.0 Å for Ca and 3.0 Å for Sn", "note": "The lattice lengths are the unstrained crystal's, and the bare levels the strained film's.", "hse06_gap_eV": 4.47, "r2scan_rvv10_gap_without_spin_orbit_coupling_eV": 3.46, "spin_orbit_coupling_included": true, "bare_ionisation_energy_eV": 5.86, "bare_electron_affinity_eV": 1.38}, "fit": "3 cells of Ca₂SnO₄(010) on 2 of Nb₂O₅(100), with [100] along [001], in 54.0 Å² and 168 atoms; the film is strained by −0.7% and −3.5% in the plane and +2.3% along its normal", "values": {"valence_offset_eV": 0.07, "conduction_offset_eV": 0.44, "work_of_separation_J_per_m2": 1.8, "shortest_distance_across_A": 1.92, "interface_dipole_eV": -2.84, "alignment": "between types I and II, as the two valence edges are nearly level"}, "standard_errors": {}, "definitions": {"valence_offset_eV": "The film's valence edge less the substrate's.", "conduction_offset_eV": "The film's conduction edge less the substrate's.", "work_of_separation_J_per_m2": "The energy to part the interface into two relaxed slabs, with the film still strained.", "shortest_distance_across_A": "The shortest distance between an atom of the substrate and one of the film.", "interface_dipole_eV": "How far joining raises the film's levels against the substrate's, from where a common vacuum level puts them."}, "search": ["the learned potential PET-MAD, with D3's dispersion, relaxed 48 placings of 3 pairs of endings, and has a work of separation of 1.79 J/m² for this one", "Nb₂O₅ ends, before relaxing and in one cell of its face, in O₂, Nb₂ at 0.8 Å, O₂ at 1.2 Å, O₂ at 2.5 Å", "Ca₂SnO₄ ends, before relaxing and in one cell of its face, in CaO, CaO at 1.3 Å, O at 2.6 Å"], "other_endings": ["in the same DFT with Ca₂SnO₄ ending in O, Sn at 0.5 Å, O at 1.0 Å, CaO at 2.3 Å, which ranks 0.40 J/m² behind: valence offset +0.38 eV, conduction offset +0.75 eV, dipole −0.49 eV and work of separation 1.41 J/m², with a bare ionisation energy of 7.90 eV for Ca₂SnO₄ and Sn–O nearest across (its joined cell's furthest atom, of O, moved 1.36 Å; less sure, for a rearranged joined cell)", "in the same DFT with Ca₂SnO₄ ending in CaO, O at 1.4 Å, Sn at 1.9 Å, O at 2.3 Å, which ranks 0.47 J/m² behind: valence offset +0.27 eV, conduction offset +0.64 eV, dipole −2.75 eV and work of separation 1.25 J/m², with a bare ionisation energy of 5.75 eV for Ca₂SnO₄ and O–Nb nearest across (its joined cell's furthest atom, of Ca, moved 1.74 Å; less sure, for a rearranged joined cell and the start of a reaction or of mixing)"], "bonding": "shortest distance across 1.92 Å (O–Nb, the film's atom first); contacts within 1.17 times their covalent radii and 0.7 Å of both atoms' shortest: O–Nb 3.7 per nm² at 1.92–1.99 Å, Ca–O 13.0 per nm² at 2.22–2.78 Å", "structure": {"cell_A": [[0.0, 5.545, 0.0], [-9.736, 0.0, 0.0], [0.0, 0.0, 51.2]], "symbols": "O O Nb Nb O O O O O O Nb Nb O O O O Nb Nb O O O O O O Nb Nb O O O O Nb Nb O O O O O O Nb Nb O O O O Nb Nb O O O O O O Nb Nb O O O O Nb Nb O O O O O O Nb Nb O O O O Nb Nb O O O O O O Nb Nb O O O Sn O Ca O O Ca O Sn O Ca O O Ca O Sn O Ca O O Ca O Sn O Ca O O Ca O Sn O Ca O O Ca O Sn O Ca O O Ca O Sn O Ca O O Ca O Sn O Ca O O Ca O Sn O Ca O O Ca O Sn O Ca O O Ca O Sn O Ca O O Ca O Sn O Ca O O Ca", "substrate_atoms": 84, "positions_from_the_learned_potential_A": [[-4.73, 5.12, 6.85], [-0.14, 2.35, 6.84], [-3.79, 3.54, 7.64], [-1.09, 0.77, 7.64], [-2.54, 2.12, 7.63], [-2.33, 4.9, 7.62], [-0.51, 0.87, 9.43], [-4.36, 3.64, 9.43], [-2.15, 2.78, 10.77], [-2.72, 0.01, 10.77], [-1.18, 1.32, 11.17], [-3.68, 4.09, 11.17], [-0.35, 4.97, 11.98], [-4.52, 2.2, 11.98], [-2.08, 1.14, 13.07], [-2.79, 3.91, 13.07], [-1.26, 4.81, 13.88], [-3.61, 2.03, 13.88], [-0.28, 3.34, 14.27], [-4.59, 0.57, 14.27], [-2.92, 2.5, 15.61], [-1.95, 5.27, 15.61], [-4.59, 4.43, 16.95], [-0.28, 1.66, 16.95], [-3.61, 2.97, 17.33], [-1.26, 0.19, 17.33], [-2.79, 1.09, 18.14], [-2.08, 3.86, 18.14], [-4.51, 2.78, 19.26], [-0.35, 0.03, 19.24], [-3.73, 0.92, 20.17], [-1.2, 3.66, 19.91], [-2.68, 5.01, 20.46], [-2.18, 2.26, 20.5], [-0.23, 4.1, 21.54], [-4.32, 1.26, 21.98], [-1.95, 0.59, 22.78], [-2.92, 3.71, 23.42], [-1.1, 4.47, 23.11], [-2.75, 1.85, 23.88], [-0.78, 2.6, 23.87], [-4.09, 0.62, 24.53], [-9.59, 5.12, 6.85], [-5.01, 2.35, 6.84], [-8.66, 3.54, 7.64], [-5.95, 0.77, 7.64], [-7.41, 2.12, 7.63], [-7.2, 4.9, 7.62], [-5.38, 0.87, 9.43], [-9.22, 3.64, 9.43], [-7.02, 2.78, 10.77], [-7.58, 0.01, 10.77], [-6.05, 1.32, 11.17], [-8.55, 4.09, 11.17], [-5.22, 4.97, 11.98], [-9.38, 2.2, 11.98], [-6.95, 1.14, 13.07], [-7.65, 3.91, 13.07], [-6.13, 4.81, 13.88], [-8.48, 2.03, 13.88], [-5.14, 3.34, 14.27], [-9.46, 0.57, 14.27], [-7.79, 2.5, 15.61], [-6.82, 5.27, 15.61], [-9.46, 4.43, 16.95], [-5.14, 1.66, 16.95], [-8.48, 2.97, 17.33], [-6.13, 0.19, 17.33], [-7.65, 1.09, 18.14], [-6.95, 3.86, 18.14], [-9.39, 2.75, 19.22], [-5.18, 0.06, 19.24], [-8.57, 0.92, 20.15], [-6.07, 3.68, 20.03], [-7.56, 5.01, 20.42], [-7.03, 2.22, 20.52], [-5.32, 4.32, 21.63], [-9.14, 1.19, 21.92], [-7.03, 0.54, 23.75], [-7.89, 3.23, 23.52], [-5.38, 5.41, 23.21], [-8.64, 1.69, 23.8], [-5.4, 3.95, 24.23], [-0.16, 5.23, 24.5], [-3.93, 0.32, 44.36], [-5.55, 1.44, 43.76], [-3.93, 2.73, 43.42], [-3.93, 4.58, 42.14], [-5.56, 0.66, 41.91], [-5.56, 3.45, 40.82], [-3.93, 1.81, 40.65], [-3.93, 5.49, 39.35], [-5.55, 4.2, 38.93], [-3.93, 2.91, 38.47], [-3.93, 1.05, 37.14], [-5.55, 4.95, 37.04], [-5.55, 2.18, 35.86], [-3.93, 3.83, 35.76], [-3.93, 0.14, 34.43], [-5.55, 1.43, 33.97], [-3.93, 2.72, 33.52], [-3.93, 4.57, 32.19], [-5.55, 0.67, 32.08], [-5.53, 3.45, 30.93], [-3.92, 1.8, 30.79], [-3.92, 5.48, 29.47], [-5.57, 4.16, 29.02], [-3.88, 2.91, 28.6], [-4.01, 1.09, 27.21], [-5.61, 5.01, 27.19], [-5.62, 2.31, 26.42], [-4.06, 3.85, 25.99], [-7.18, 0.32, 44.36], [-8.8, 1.44, 43.76], [-7.18, 2.73, 43.42], [-7.18, 4.58, 42.14], [-8.8, 0.66, 41.91], [-8.8, 3.45, 40.82], [-7.18, 1.81, 40.65], [-7.18, 5.49, 39.35], [-8.8, 4.2, 38.93], [-7.18, 2.91, 38.47], [-7.18, 1.05, 37.14], [-8.8, 4.95, 37.04], [-8.8, 2.18, 35.86], [-7.18, 3.83, 35.76], [-7.18, 0.14, 34.43], [-8.8, 1.43, 33.97], [-7.18, 2.72, 33.52], [-7.18, 4.57, 32.19], [-8.8, 0.67, 32.08], [-8.84, 3.44, 30.95], [-7.17, 1.81, 30.85], [-7.18, 5.47, 29.56], [-8.78, 4.19, 29.07], [-7.22, 2.88, 28.73], [-7.17, 1.1, 27.35], [-8.75, 4.87, 27.16], [-8.73, 1.96, 25.78], [-7.11, 3.78, 25.71], [-0.69, 0.32, 44.36], [-2.31, 1.44, 43.76], [-0.69, 2.73, 43.42], [-0.69, 4.58, 42.14], [-2.31, 0.66, 41.91], [-2.31, 3.45, 40.82], [-0.69, 1.81, 40.65], [-0.69, 5.49, 39.35], [-2.31, 4.2, 38.93], [-0.69, 2.91, 38.47], [-0.69, 1.05, 37.14], [-2.31, 4.95, 37.04], [-2.31, 2.18, 35.86], [-0.69, 3.83, 35.76], [-0.69, 0.14, 34.43], [-2.31, 1.43, 33.97], [-0.69, 2.72, 33.52], [-0.69, 4.57, 32.19], [-2.31, 0.67, 32.08], [-2.28, 3.45, 30.91], [-0.69, 1.79, 30.79], [-0.68, 5.48, 29.44], [-2.32, 4.2, 29.03], [-0.68, 2.87, 28.49], [-0.66, 0.91, 27.19], [-2.29, 4.91, 27.09], [-2.4, 2.1, 25.76], [-0.61, 3.61, 26.1]], "relaxed_positions_A": [[-4.73, 5.12, 6.85], [-0.14, 2.35, 6.84], [-3.79, 3.54, 7.64], [-1.09, 0.77, 7.64], [-2.54, 2.12, 7.63], [-2.33, 4.9, 7.62], [-0.51, 0.87, 9.43], [-4.36, 3.64, 9.43], [-2.15, 2.78, 10.77], [-2.72, 0.01, 10.77], [-1.18, 1.32, 11.17], [-3.68, 4.09, 11.17], [-0.35, 4.97, 11.98], [-4.52, 2.2, 11.98], [-2.08, 1.14, 13.07], [-2.79, 3.91, 13.07], [-1.26, 4.81, 13.88], [-3.61, 2.03, 13.88], [-0.28, 3.34, 14.27], [-4.59, 0.57, 14.27], [-2.92, 2.5, 15.61], [-1.95, 5.27, 15.61], [-4.59, 4.43, 16.95], [-0.28, 1.66, 16.95], [-3.61, 2.97, 17.33], [-1.26, 0.19, 17.33], [-2.79, 1.09, 18.14], [-2.08, 3.86, 18.14], [-4.5, 2.78, 19.26], [-0.35, 0.03, 19.23], [-3.73, 0.93, 20.17], [-1.2, 3.67, 19.92], [-2.66, 5.02, 20.47], [-2.18, 2.27, 20.5], [-0.23, 4.12, 21.54], [-4.34, 1.27, 21.95], [-1.95, 0.62, 22.81], [-2.92, 3.74, 23.42], [-1.1, 4.49, 23.11], [-2.76, 1.88, 23.89], [-0.79, 2.64, 23.88], [-4.11, 0.65, 24.51], [-9.59, 5.12, 6.85], [-5.01, 2.35, 6.84], [-8.66, 3.54, 7.64], [-5.95, 0.77, 7.64], [-7.41, 2.12, 7.63], [-7.2, 4.9, 7.62], [-5.38, 0.87, 9.43], [-9.22, 3.64, 9.43], [-7.02, 2.78, 10.77], [-7.58, 0.01, 10.77], [-6.05, 1.32, 11.17], [-8.55, 4.09, 11.17], [-5.22, 4.97, 11.98], [-9.38, 2.2, 11.98], [-6.95, 1.14, 13.07], [-7.65, 3.91, 13.07], [-6.13, 4.81, 13.88], [-8.48, 2.03, 13.88], [-5.14, 3.34, 14.27], [-9.46, 0.57, 14.27], [-7.79, 2.5, 15.61], [-6.82, 5.27, 15.61], [-9.46, 4.43, 16.95], [-5.14, 1.66, 16.95], [-8.48, 2.97, 17.33], [-6.13, 0.19, 17.33], [-7.65, 1.09, 18.14], [-6.95, 3.86, 18.14], [-9.39, 2.75, 19.22], [-5.18, 0.06, 19.23], [-8.58, 0.93, 20.15], [-6.06, 3.69, 20.03], [-7.55, 5.02, 20.42], [-7.04, 2.23, 20.51], [-5.29, 4.31, 21.63], [-9.15, 1.2, 21.92], [-7.04, 0.55, 23.74], [-7.89, 3.24, 23.54], [-5.38, 5.41, 23.21], [-8.65, 1.7, 23.81], [-5.4, 3.96, 24.24], [-0.15, 5.26, 24.51], [-3.94, 0.32, 44.38], [-5.56, 1.45, 43.78], [-3.94, 2.73, 43.44], [-3.94, 4.58, 42.16], [-5.56, 0.67, 41.93], [-5.56, 3.45, 40.84], [-3.94, 1.81, 40.67], [-3.94, 5.49, 39.37], [-5.56, 4.2, 38.95], [-3.94, 2.91, 38.49], [-3.94, 1.06, 37.16], [-5.56, 4.95, 37.06], [-5.56, 2.18, 35.89], [-3.94, 3.83, 35.78], [-3.94, 0.14, 34.45], [-5.56, 1.43, 34.0], [-3.94, 2.72, 33.54], [-3.94, 4.57, 32.21], [-5.56, 0.67, 32.1], [-5.54, 3.45, 30.94], [-3.93, 1.8, 30.82], [-3.93, 5.49, 29.49], [-5.58, 4.18, 29.04], [-3.89, 2.94, 28.61], [-4.02, 1.1, 27.24], [-5.61, 5.02, 27.21], [-5.63, 2.31, 26.42], [-4.07, 3.86, 26.02], [-7.18, 0.32, 44.38], [-8.81, 1.45, 43.78], [-7.18, 2.73, 43.44], [-7.18, 4.58, 42.16], [-8.81, 0.67, 41.93], [-8.81, 3.45, 40.84], [-7.18, 1.81, 40.67], [-7.18, 5.49, 39.37], [-8.8, 4.2, 38.95], [-7.18, 2.91, 38.49], [-7.18, 1.06, 37.16], [-8.8, 4.95, 37.06], [-8.8, 2.18, 35.89], [-7.18, 3.83, 35.78], [-7.18, 0.14, 34.45], [-8.8, 1.43, 34.0], [-7.18, 2.72, 33.54], [-7.18, 4.57, 32.21], [-8.8, 0.67, 32.1], [-8.85, 3.45, 30.96], [-7.18, 1.81, 30.87], [-7.19, 5.48, 29.57], [-8.79, 4.2, 29.08], [-7.23, 2.89, 28.74], [-7.17, 1.11, 27.36], [-8.76, 4.89, 27.17], [-8.74, 1.98, 25.78], [-7.11, 3.8, 25.74], [-0.69, 0.32, 44.38], [-2.31, 1.45, 43.78], [-0.69, 2.73, 43.44], [-0.69, 4.58, 42.16], [-2.32, 0.67, 41.93], [-2.32, 3.45, 40.84], [-0.69, 1.81, 40.67], [-0.69, 5.49, 39.37], [-2.31, 4.2, 38.95], [-0.69, 2.91, 38.49], [-0.69, 1.06, 37.16], [-2.31, 4.95, 37.06], [-2.31, 2.18, 35.89], [-0.69, 3.83, 35.78], [-0.69, 0.14, 34.45], [-2.31, 1.43, 34.0], [-0.69, 2.72, 33.54], [-0.69, 4.57, 32.21], [-2.31, 0.67, 32.1], [-2.29, 3.45, 30.92], [-0.69, 1.79, 30.82], [-0.69, 5.49, 29.45], [-2.32, 4.22, 29.04], [-0.69, 2.89, 28.5], [-0.66, 0.94, 27.21], [-2.3, 4.93, 27.11], [-2.41, 2.11, 25.77], [-0.62, 3.63, 26.11]], "largest_force_eV_per_A": 0.07}, "notes_on_the_results": {"warnings": ["The joined cell has rearranged, moving an atom of O in Nb₂O₅ by 1.2 Å, and another search could end elsewhere.", "The crystals have begun to react or mix, and the values include that. These atoms have lost at least half of their shortest bonds to their own crystal, and are bonded to the other: 2 O of Nb₂O₅ (from Nb to Ca)."]}, "run_times": ["structure search with the learned potential PET-MAD and D3 (168 atoms): 453 s on 16 vCPUs (Intel Xeon).", "r²SCAN+rVV10 potentials and edges of a bulk crystal in our DFT code, 2 runs (14 atoms): 8 to 17 s each on 16 vCPUs (Intel Xeon).", "HSE06 band edges of a bulk crystal in our DFT code, 2 runs (14 atoms): 13 to 19 s each on 16 vCPUs (AMD EPYC, Intel Xeon).", "r²SCAN+rVV10 relaxation of a slab in our DFT code, 7 runs (84 to 168 atoms): 82 to 1,078 s each on 16 vCPUs (AMD EPYC, Intel Xeon).", "r²SCAN+rVV10 single point of a slab in our DFT code, 7 runs (84 to 168 atoms): 21 to 256 s each on 16 vCPUs (AMD EPYC, Intel Xeon)."]}